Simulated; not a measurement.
{"material": "P6₃cm YInO₃(10-10) on Cmc2₁ Ag₂GeS₃(010)", "family": "junctions of semiconductors and insulators", "design": {"substrate": "Ag2GeS3", "film": "YInO3", "fit": 1}, "method": "One abrupt interface between two stoichiometric slabs in vacuum, at 0 K, with the film strained to the substrate. Indices are on the axes of each space group's standard setting. Each crystal was relaxed beforehand in r²SCAN+rVV10 in VASP. The learned potential PET-MAD ranked its faces and endings, and with D3 chose the arrangement, and but for magnetic metals and some other magnets set the film's thinning and inner displacements and each slab's far face, which DFT holds as they are. r²SCAN+rVV10 in our DFT code (PAW, 480 eV, dipole correction) relaxed up to 6 Å on each side of the interface, and the same atoms of each slab alone, for up to three pairs of endings. The values are those of the pair with the highest work of separation less the cost of its two cuts, which is the potential's less what the bare slabs gain in DFT. Band edges are those of the unstrained bulk crystals in HSE06, plus any spin–orbit shift from r²SCAN in VASP, lined up by the atoms' potentials in each slab's middle, and followed to the interface along any field there.", "check_against_measurements": {"summary": "The valence offsets were compared with published measurements on 103 pairs, whatever face was measured, and the conduction offsets on 40, many of them derived from measured gaps. They were 0.91 and 0.93 eV off (root mean square). Half of the valence offsets were within 0.38 eV, but 19 missed by over 1 eV, and the worst by 3.9 eV. Sorted afterwards, those with a face that is said to be made neutral by a partly filled plane, or with a warning of a field, did no better than predicting no change, and those with a gap of over 6 eV were about 1.2 eV off. The work and the dipole are unchecked. About a fifth of the library was added after this comparison: most of its magnets, ordered alloys and semimetals, every crystal of over 24 atoms, and those with Pr, Nd or a noble gas.", "properties": {"valence offset": {"bar": "missed, with a mean error in a change of 0.92 eV, against a bar of 0.35 and 1.76 for predicting no change", "least_change_taken_as_resolved": "0.95 eV"}, "conduction offset": {"bar": "missed, with a mean error in a change of 0.70 eV, against a bar of 0.35 and 1.42 for predicting no change", "least_change_taken_as_resolved": "0.95 eV"}}}, "warnings": ["Only those faces of YInO₃ that have small cells were tried, so it may have one of lower energy.", "Nothing tests how far the two crystals would react in time, or whether this interface could be grown. Other faces, endings or oxygen contents can give very different values."], "caution": "Some of these results are doubtful; see the notes after them.", "substrate": {"formula": "Ag2GeS3", "space_group": "Cmc2_1", "lattice_lengths_A": [11.71, 6.995, 6.43], "face": "(010)", "cells_in_the_ending": 1, "outer_planes_before_relaxing": "Ag₂GeS, S₂ at 0.4 Å, GeS₂ at 1.2 Å, Ag₂S at 1.5 Å", "on_the_relaxed_bare_face": "each element's outermost atom lies at a depth of 0.0 Å for S, 0.9 Å for Ge and 1.0 Å for Ag", "hse06_gap_eV": 1.62, "r2scan_rvv10_gap_without_spin_orbit_coupling_eV": 0.92, "spin_orbit_coupling_included": true, "bare_ionisation_energy_eV": 6.19, "bare_electron_affinity_eV": 4.57}, "film": {"formula": "YInO3", "space_group": "P6_3cm", "lattice_lengths_A": [6.275, 6.275, 12.263], "face": "(10-10)", "cells_in_the_ending": 1, "outer_planes_before_relaxing": "Y₂In₂O₄, O₂ at 0.3 Å, Y₂In₂O₄ at 1.9 Å, O₂ at 2.1 Å", "on_the_relaxed_bare_face": "each element's outermost atom lies at a depth of 0.0 Å for O, 0.2 Å for In and 0.3 Å for Y", "note": "The lattice lengths are the unstrained crystal's, and the bare levels the strained film's.", "hse06_gap_eV": 3.57, "r2scan_rvv10_gap_without_spin_orbit_coupling_eV": 2.59, "spin_orbit_coupling_included": true, "bare_ionisation_energy_eV": 6.48, "bare_electron_affinity_eV": 2.9}, "fit": "1 cell of YInO₃(10-10) on 1 of Ag₂GeS₃(010), with [1-210] along [001], in 75.3 Å² and 204 atoms; the film is strained by +2.5% and −4.5% in the plane and +1.2% along its normal", "values": {"valence_offset_eV": -1.65, "conduction_offset_eV": 0.3, "work_of_separation_J_per_m2": 1.09, "shortest_distance_across_A": 1.82, "interface_dipole_eV": -1.37, "alignment": "straddling (type I), with the lower conduction edge in Ag₂GeS₃ and the higher valence edge in Ag₂GeS₃"}, "standard_errors": {"work_of_separation_J_per_m2": 0.03, "valence_offset_eV": 0.12, "conduction_offset_eV": 0.12, "interface_dipole_eV": 0.14, "shortest_distance_across_A": 0.02}, "definitions": {"valence_offset_eV": "The film's valence edge less the substrate's.", "conduction_offset_eV": "The film's conduction edge less the substrate's.", "work_of_separation_J_per_m2": "The energy to part the interface into two relaxed slabs, with the film still strained.", "shortest_distance_across_A": "The shortest distance between an atom of the substrate and one of the film.", "interface_dipole_eV": "How far joining raises the film's levels against the substrate's, from where a common vacuum level puts them.", "standard_errors": "Rough allowances for tied endings, a field in a slab, charge in r²SCAN's bands or a semimetal's gap on the k-mesh. They aren't statistical, and leave out the method's own error."}, "search": ["the learned potential PET-MAD, with D3's dispersion, relaxed 30 placings of 3 pairs of endings, and has a work of separation of 1.09 J/m² for this one", "Ag₂GeS₃ ends, before relaxing and in one cell of its face, in Ag₂GeS, S₂ at 0.4 Å, GeS₂ at 1.2 Å, Ag₂S at 1.5 Å", "YInO₃ ends, before relaxing and in one cell of its face, in Y₂In₂O₄, O₂ at 0.3 Å, Y₂In₂O₄ at 1.9 Å, O₂ at 2.1 Å"], "other_endings": ["in the same DFT with YInO₃ ending in Y₂In₂O₄, O₂ at 0.3 Å, Y₂In₂O₆ at 2.0 Å, which ranks 0.05 J/m² behind: valence offset −1.40 eV, conduction offset +0.55 eV, dipole −1.09 eV and work of separation 1.03 J/m², with a bare ionisation energy of 6.51 eV for YInO₃ and O–Ge nearest across (its joined cell's furthest atom, of Ag, moved 0.83 Å)", "in the same DFT with YInO₃ ending in Y₂In₂O₆, Y₂In₂O₄ at 1.8 Å, O₂ at 2.0 Å, which ranks 0.06 J/m² behind: valence offset −1.64 eV, conduction offset +0.31 eV, dipole −1.37 eV and work of separation 1.03 J/m², with a bare ionisation energy of 6.47 eV for YInO₃ and O–Ge nearest across (its joined cell's furthest atom, of Ag, moved 1.41 Å; less sure, for a rearranged joined cell)", "another pair of endings ties with the first, in this ranking or in the potential's alone, so its values could have come first"], "bonding": "shortest distance across 1.82 Å (O–Ge, the film's atom first); contacts within 1.17 times their covalent radii and 0.7 Å of both atoms' shortest: O–Ge 2.7 per nm² at 1.82–1.83 Å, O–Ag 1.3 per nm² at 2.40 Å, In–S 2.7 per nm² at 2.56–2.73 Å, Y–S 4.0 per nm² at 2.86–3.42 Å, In–Ag 1.3 per nm² at 3.28 Å", "structure": {"cell_A": [[6.43, 0.0, 0.0], [0.0, 11.71, 0.0], [0.0, 0.0, 60.48]], "symbols": "S Ag Ag Ge S S S S Ge Ag Ag S S Ag Ag Ge S S S S Ge Ag Ag S S Ag Ag Ge S S S S Ge Ag Ag S S Ag Ag Ge S S S S Ge Ag Ag S S Ag Ag Ge S S S S Ge Ag Ag S S Ag Ag Ge S S S S Ge Ag Ag S S Ag Ag Ge S S S S Ge Ag Ag S Y Y In In O O O O O O O O Y Y In In O O O O O O In In Y Y O O O O Y Y In In O O O O O O O O Y Y In In O O O O O O Y Y In In O O O O Y Y In In O O O O O O O O Y Y In In O O O O O O Y Y In In O O O O Y Y In In O O O O O O O O Y Y In In O O O O O O Y Y In In O O O O", "substrate_atoms": 84, "positions_from_the_learned_potential_A": [[1.33, 0.0, 7.83], [2.88, 3.69, 8.8], [2.87, 8.01, 8.8], [3.26, 0.0, 8.69], [0.58, 4.07, 8.09], [0.57, 7.64, 8.1], [4.38, 1.79, 9.07], [4.38, 9.92, 9.07], [0.15, 5.86, 9.24], [0.55, 1.87, 9.39], [0.55, 9.85, 9.39], [4.2, 5.86, 9.45], [1.04, 5.86, 11.39], [3.25, 9.85, 11.34], [3.24, 1.85, 11.34], [3.37, 5.85, 11.56], [0.78, 9.85, 11.87], [0.78, 1.86, 11.87], [3.93, 7.7, 12.58], [3.93, 4.01, 12.58], [0.18, 0.0, 12.82], [6.42, 7.66, 12.9], [6.42, 4.05, 12.9], [4.28, 0.0, 12.95], [1.06, 0.0, 14.93], [3.21, 4.05, 14.98], [3.21, 7.66, 14.98], [3.4, 0.0, 15.06], [0.72, 4.01, 15.3], [0.72, 7.7, 15.3], [3.93, 1.85, 16.08], [3.93, 9.86, 16.08], [0.18, 5.85, 16.32], [6.42, 1.8, 16.4], [6.42, 9.91, 16.4], [4.28, 5.85, 16.45], [1.06, 5.85, 18.43], [3.21, 9.91, 18.48], [3.21, 1.8, 18.48], [3.4, 5.85, 18.56], [0.72, 9.86, 18.8], [0.72, 1.85, 18.8], [3.93, 7.7, 19.58], [3.93, 4.01, 19.58], [0.18, 0.0, 19.82], [6.42, 7.66, 19.9], [6.42, 4.05, 19.9], [4.28, 0.0, 19.95], [1.06, 0.0, 21.92], [3.21, 4.05, 21.97], [3.21, 7.66, 21.97], [3.4, 0.0, 22.06], [0.72, 4.01, 22.3], [0.72, 7.7, 22.3], [3.93, 1.85, 23.07], [3.93, 9.86, 23.07], [0.18, 5.85, 23.31], [6.42, 1.8, 23.4], [6.42, 9.91, 23.4], [4.28, 5.85, 23.45], [1.06, 5.85, 25.42], [3.21, 9.91, 25.47], [3.21, 1.8, 25.47], [3.4, 5.85, 25.55], [0.71, 9.78, 25.81], [0.72, 1.91, 25.76], [4.0, 7.69, 26.57], [4.04, 4.01, 26.53], [0.21, 0.0, 26.67], [0.07, 7.53, 27.24], [6.42, 3.7, 27.44], [4.31, 0.03, 26.82], [1.09, 0.11, 28.77], [2.82, 3.94, 28.65], [3.36, 6.97, 28.81], [3.43, 11.69, 28.91], [0.67, 4.3, 29.73], [0.93, 7.65, 29.66], [3.78, 1.82, 29.97], [3.91, 9.74, 29.74], [5.94, 6.59, 31.0], [6.25, 1.89, 29.96], [6.33, 9.8, 29.4], [4.12, 5.44, 30.59], [5.91, 0.69, 52.37], [5.99, 6.55, 52.37], [4.06, 3.9, 52.47], [1.41, 9.75, 52.46], [6.13, 4.32, 52.57], [5.76, 10.17, 52.57], [4.1, 1.91, 52.65], [1.37, 7.77, 52.65], [3.78, 5.88, 52.54], [1.69, 0.03, 52.53], [0.51, 1.85, 50.86], [4.96, 7.71, 50.86], [2.72, 1.15, 50.83], [2.75, 7.01, 50.83], [0.66, 3.91, 50.76], [4.81, 9.76, 50.76], [2.76, 3.57, 50.75], [2.71, 9.43, 50.75], [0.71, 5.97, 50.56], [4.76, 0.11, 50.56], [1.58, 0.08, 49.07], [3.89, 5.94, 49.07], [1.65, 9.77, 48.9], [3.82, 3.91, 48.9], [5.95, 7.03, 48.87], [5.95, 1.18, 48.87], [5.93, 9.47, 48.92], [5.96, 3.62, 48.93], [1.74, 7.73, 48.76], [3.72, 1.88, 48.76], [2.73, 0.77, 47.07], [2.73, 6.63, 47.07], [0.59, 3.92, 47.07], [4.88, 9.78, 47.07], [2.72, 4.27, 47.07], [2.74, 10.12, 47.07], [0.76, 1.89, 47.07], [4.7, 7.75, 47.07], [0.41, 5.95, 47.07], [5.06, 0.09, 47.07], [3.72, 1.89, 45.39], [1.74, 7.75, 45.39], [5.95, 1.18, 45.24], [5.95, 7.04, 45.24], [3.8, 3.92, 45.24], [1.66, 9.78, 45.24], [5.94, 3.62, 45.24], [5.96, 9.48, 45.24], [3.9, 5.95, 45.08], [1.57, 0.09, 45.08], [4.78, 0.09, 43.56], [0.68, 5.95, 43.56], [2.74, 7.04, 43.41], [2.73, 1.18, 43.41], [4.88, 9.78, 43.41], [0.59, 3.92, 43.41], [2.74, 9.48, 43.41], [2.72, 3.62, 43.41], [4.96, 7.75, 43.26], [0.51, 1.89, 43.26], [5.95, 0.77, 41.57], [5.95, 6.63, 41.57], [3.8, 3.92, 41.57], [1.66, 9.78, 41.57], [5.94, 4.27, 41.57], [5.96, 10.12, 41.57], [3.98, 1.89, 41.57], [1.49, 7.75, 41.57], [3.63, 5.95, 41.57], [1.84, 0.09, 41.57], [0.51, 1.89, 39.89], [4.96, 7.75, 39.89], [2.73, 1.18, 39.74], [2.74, 7.04, 39.74], [0.59, 3.92, 39.74], [4.88, 9.78, 39.74], [2.72, 3.62, 39.74], [2.75, 9.48, 39.74], [0.68, 5.95, 39.58], [4.78, 0.09, 39.58], [1.57, 0.09, 38.06], [3.9, 5.95, 38.06], [5.95, 7.04, 37.91], [5.95, 1.18, 37.91], [1.66, 9.78, 37.91], [3.8, 3.92, 37.91], [5.96, 9.48, 37.9], [5.94, 3.62, 37.91], [1.74, 7.75, 37.76], [3.72, 1.89, 37.76], [2.74, 0.76, 36.11], [2.73, 6.64, 36.12], [0.6, 3.91, 36.03], [4.88, 9.79, 36.05], [2.74, 4.32, 36.06], [2.73, 10.08, 36.06], [0.76, 1.89, 36.04], [4.71, 7.75, 36.08], [0.37, 5.93, 36.09], [5.07, 0.08, 36.08], [3.8, 1.92, 34.5], [1.66, 7.63, 34.41], [5.96, 1.15, 34.17], [5.93, 7.05, 34.32], [3.88, 3.98, 34.25], [1.63, 9.74, 34.24], [6.0, 3.72, 34.12], [5.92, 9.45, 34.17], [3.91, 6.05, 34.07], [1.6, 0.08, 34.12], [4.61, 0.08, 32.71], [0.58, 6.0, 32.35], [2.75, 7.04, 32.51], [2.74, 1.31, 32.64], [4.73, 9.85, 32.32], [0.68, 3.83, 32.24], [2.78, 9.21, 32.61], [2.68, 3.58, 32.64], [5.12, 7.8, 32.1], [0.56, 1.77, 32.23]], "relaxed_positions_A": [[1.33, 0.0, 7.83], [2.88, 3.69, 8.8], [2.87, 8.01, 8.8], [3.26, 0.0, 8.69], [0.58, 4.07, 8.09], [0.57, 7.64, 8.1], [4.38, 1.79, 9.07], [4.38, 9.92, 9.07], [0.15, 5.86, 9.24], [0.55, 1.87, 9.39], [0.55, 9.85, 9.39], [4.2, 5.86, 9.45], [1.04, 5.86, 11.39], [3.25, 9.85, 11.34], [3.24, 1.85, 11.34], [3.37, 5.85, 11.56], [0.78, 9.85, 11.87], [0.78, 1.86, 11.87], [3.93, 7.7, 12.58], [3.93, 4.01, 12.58], [0.18, 0.0, 12.82], [6.42, 7.66, 12.9], [6.42, 4.05, 12.9], [4.28, 0.0, 12.95], [1.06, 0.0, 14.93], [3.21, 4.05, 14.98], [3.21, 7.66, 14.98], [3.4, 0.0, 15.06], [0.72, 4.01, 15.3], [0.72, 7.7, 15.3], [3.93, 1.85, 16.08], [3.93, 9.86, 16.08], [0.18, 5.85, 16.32], [6.42, 1.8, 16.4], [6.42, 9.91, 16.4], [4.28, 5.85, 16.45], [1.06, 5.85, 18.43], [3.21, 9.91, 18.48], [3.21, 1.8, 18.48], [3.4, 5.85, 18.56], [0.72, 9.86, 18.8], [0.72, 1.85, 18.8], [3.93, 7.7, 19.58], [3.93, 4.01, 19.58], [0.18, 0.0, 19.82], [6.42, 7.66, 19.9], [6.42, 4.05, 19.9], [4.28, 0.0, 19.95], [1.06, 0.0, 21.92], [3.21, 4.05, 21.97], [3.21, 7.66, 21.97], [3.4, 0.0, 22.06], [0.72, 4.01, 22.3], [0.72, 7.7, 22.3], [3.93, 1.85, 23.07], [3.93, 9.86, 23.07], [0.18, 5.85, 23.31], [6.42, 1.8, 23.4], [6.42, 9.91, 23.4], [4.28, 5.85, 23.45], [1.06, 5.85, 25.42], [3.21, 9.91, 25.47], [3.21, 1.8, 25.47], [3.4, 5.85, 25.55], [0.71, 9.78, 25.81], [0.72, 1.9, 25.76], [4.0, 7.68, 26.6], [4.06, 4.01, 26.52], [0.21, -0.0, 26.68], [0.08, 7.57, 27.24], [6.46, 3.71, 27.42], [4.31, 0.03, 26.81], [1.09, 0.11, 28.78], [2.8, 3.91, 28.61], [3.29, 6.88, 28.82], [3.44, 11.69, 28.9], [0.68, 4.29, 29.72], [0.92, 7.67, 29.69], [3.76, 1.83, 29.97], [3.91, 9.73, 29.73], [5.93, 6.59, 31.01], [6.23, 1.9, 29.97], [6.33, 9.82, 29.45], [4.13, 5.41, 30.61], [5.91, 0.69, 52.38], [5.98, 6.55, 52.38], [4.06, 3.9, 52.47], [1.41, 9.75, 52.47], [6.13, 4.32, 52.58], [5.76, 10.17, 52.57], [4.1, 1.91, 52.66], [1.37, 7.76, 52.66], [3.78, 5.88, 52.54], [1.69, 0.02, 52.54], [0.51, 1.85, 50.87], [4.96, 7.7, 50.86], [2.72, 1.15, 50.84], [2.75, 7.01, 50.84], [0.66, 3.91, 50.77], [4.81, 9.76, 50.77], [2.76, 3.57, 50.76], [2.71, 9.42, 50.75], [0.71, 5.96, 50.56], [4.76, 0.11, 50.56], [1.58, 0.08, 49.08], [3.89, 5.94, 49.08], [1.65, 9.76, 48.91], [3.82, 3.91, 48.91], [5.95, 7.03, 48.88], [5.95, 1.18, 48.88], [5.93, 9.47, 48.93], [5.96, 3.62, 48.93], [1.74, 7.73, 48.77], [3.72, 1.87, 48.77], [2.73, 0.77, 47.08], [2.73, 6.62, 47.08], [0.59, 3.92, 47.08], [4.87, 9.78, 47.08], [2.72, 4.26, 47.08], [2.74, 10.12, 47.08], [0.76, 1.89, 47.08], [4.7, 7.74, 47.08], [0.41, 5.94, 47.08], [5.06, 0.09, 47.08], [3.72, 1.89, 45.4], [1.74, 7.74, 45.39], [5.95, 1.18, 45.25], [5.95, 7.03, 45.25], [3.8, 3.92, 45.25], [1.66, 9.78, 45.25], [5.94, 3.62, 45.25], [5.96, 9.48, 45.25], [3.9, 5.94, 45.09], [1.57, 0.09, 45.09], [4.78, 0.09, 43.57], [0.68, 5.94, 43.57], [2.73, 7.03, 43.41], [2.73, 1.18, 43.42], [4.88, 9.78, 43.41], [0.59, 3.92, 43.41], [2.74, 9.48, 43.41], [2.72, 3.62, 43.41], [4.96, 7.74, 43.27], [0.51, 1.89, 43.27], [5.95, 0.77, 41.58], [5.95, 6.62, 41.58], [3.8, 3.92, 41.58], [1.66, 9.78, 41.58], [5.93, 4.26, 41.58], [5.96, 10.12, 41.58], [3.98, 1.89, 41.58], [1.49, 7.74, 41.58], [3.62, 5.94, 41.58], [1.84, 0.09, 41.58], [0.51, 1.89, 39.9], [4.96, 7.74, 39.89], [2.73, 1.18, 39.75], [2.73, 7.03, 39.75], [0.59, 3.92, 39.75], [4.88, 9.78, 39.75], [2.72, 3.62, 39.75], [2.74, 9.48, 39.75], [0.68, 5.94, 39.59], [4.78, 0.09, 39.59], [1.57, 0.09, 38.07], [3.9, 5.94, 38.07], [5.95, 7.03, 37.91], [5.95, 1.18, 37.91], [1.66, 9.78, 37.91], [3.8, 3.92, 37.91], [5.96, 9.48, 37.91], [5.94, 3.62, 37.91], [1.74, 7.74, 37.77], [3.72, 1.89, 37.77], [2.74, 0.76, 36.11], [2.72, 6.64, 36.12], [0.6, 3.91, 36.03], [4.88, 9.79, 36.05], [2.74, 4.32, 36.07], [2.73, 10.08, 36.07], [0.76, 1.89, 36.06], [4.71, 7.75, 36.09], [0.37, 5.93, 36.1], [5.07, 0.08, 36.1], [3.8, 1.92, 34.52], [1.65, 7.63, 34.41], [5.95, 1.14, 34.18], [5.93, 7.04, 34.33], [3.87, 3.98, 34.26], [1.63, 9.74, 34.24], [6.0, 3.72, 34.12], [5.92, 9.44, 34.18], [3.9, 6.05, 34.08], [1.59, 0.08, 34.15], [4.59, 0.07, 32.74], [0.58, 6.0, 32.36], [2.74, 7.04, 32.51], [2.73, 1.3, 32.65], [4.74, 9.85, 32.32], [0.67, 3.83, 32.24], [2.79, 9.21, 32.62], [2.66, 3.56, 32.67], [5.1, 7.78, 32.11], [0.55, 1.76, 32.25]], "largest_force_eV_per_A": 0.046}, "notes_on_the_results": {"warnings": ["The joined cell has rearranged, moving an atom of Ge in Ag₂GeS₃ by 1.2 Å, and another search could end elsewhere."]}, "run_times": ["structure search with the learned potential PET-MAD and D3 (204 atoms): 978 s on 16 vCPUs (AMD EPYC).", "r²SCAN+rVV10 potentials and edges of a bulk crystal in our DFT code, 2 runs (12 to 30 atoms): 7 to 14 s each on 16 vCPUs (AMD EPYC, Intel Xeon).", "HSE06 band edges of a bulk crystal in our DFT code (12 atoms): 14 s on 16 vCPUs (AMD EPYC).", "HSE06 band edges of a bulk crystal in our DFT code (30 atoms): 16 s on 60 vCPUs (AMD EPYC).", "r²SCAN+rVV10 relaxation of a slab in our DFT code, 7 runs (84 to 204 atoms): 111 to 1,001 s each on 16 vCPUs (AMD EPYC, Intel Xeon).", "r²SCAN+rVV10 single point of a slab in our DFT code, 7 runs (84 to 204 atoms): 59 to 534 s each on 16 vCPUs (AMD EPYC, Intel Xeon)."]}